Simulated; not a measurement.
{"formula": "YTa6Sn6", "space_group": "P6/mmm", "property": "Bader charges", "method": {"name": "r²SCAN, with Bader's analysis of the density", "program": "our DFT code", "known_error": "In our tests on over 100 crystals, our DFT code's and VASP's mean charges of an element differed by 0.01 e in the median, and by about 0.3 e at most, in perchlorates, where our DFT code's match a calculation with all the electrons."}, "notes": ["Sites are numbered by element in the order of the structure's list, and are given only where an element's atoms differ by 0.05 e or more.", "A Bader charge is not an oxidation state: in a salt it's usually smaller, and in an alloy it also counts how the atoms share the space.", "Our own script averages the atoms' charges, and gives any maximum of the density on a bond between two like atoms of a non-metal or metalloid to those atoms.", "Electrons between the atoms, as in an electride, count as an atom's unless the density has a maximum there.", "The values leave out spin–orbit coupling."], "values": {"mean_charges_e": {"Y": 1.61, "Ta": 0.41, "Sn": -0.68}, "charges_of_unlike_sites_e": {"Sn1": -0.98, "Sn2": -0.45, "Sn3": -0.62}, "mean_basin_volumes_Å3": {"Y": 16.4, "Ta": 18.1, "Sn": 24.9}}, "structure": {"cell": {"a": 5.75, "c": 9.586}, "sites": [["Y", "1a", 0, 0, 0], ["Ta", "6i", 0.5, 0, 0.2493], ["Sn", "2c", "1/3", "2/3", 0], ["Sn", "2d", "1/3", "2/3", 0.5], ["Sn", "2e", 0, 0, 0.3294]], "relaxed_in": "r²SCAN", "starting_structure": "a guess, made by putting other elements into another crystal's structure, and relaxing or resizing it with learned potentials"}, "ground_state": {"method": "r²SCAN", "program": "our DFT code", "energy_above_hull_meV_per_atom": 0, "magnetic_order": "none"}, "run_times": {"this_property": ["Our DFT code, r²SCAN single point with Bader charges (13 atoms, 486 k-points): 46 s on 4 vCPUs (AMD EPYC)."]}}